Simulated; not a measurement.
{"formula": "Sc7Ir2Se2", "space_group": "Imm2", "property": "plasma frequency and Fermi velocity", "method": {"name": "r²SCAN", "program": "The DFT code and BoltzTraP2 26.3.1", "known_error": "In our tests on 28 metals, its plasma frequencies missed the measured ones by 13% in the median and were mostly too high, most of all in the magnets Fe and FeSn, at 1.7 and 2.6 times the measured."}, "notes": ["BoltzTraP2 interpolated the bands from 485 irreducible k-points. The sums over the Fermi surface are at 300 K, without spin–orbit coupling. The plasma frequency is Drude's, unscreened. All electrons are taken to have one mean free path λ, which isn't calculated. Correlations that make electrons heavier are left out."], "values": {"plasma_frequency_eV": 1.39, "rms_fermi_velocity_1e5_m_per_s": 1.71, "resistivity_times_mean_free_path_1e-16_ohm_m2": 48.4, "lowest_plasma_frequency_eV": 0.67, "highest_plasma_frequency_eV": 2.08, "resistivity_times_mean_free_path_along_best_axis_1e-16_ohm_m2": 22.8, "resistivity_times_mean_free_path_along_worst_axis_1e-16_ohm_m2": 180}, "structure": {"cell": {"a": 3.705, "b": 13.99, "c": 8.626}, "sites": [["Sc", "2a", 0, 0, 0], ["Sc", "4d", 0, 0.125, 0.4129], ["Sc", "4d", 0, 0.3163, 0.6334], ["Sc", "4d", 0, 0.3613, 0.2596], ["Ir", "4d", 0, 0.2357, 0.9358], ["Se", "2a", 0, 0, 0.6595], ["Se", "2b", 0, 0.5, 0.757]], "relaxed_in": "r²SCAN", "starting_structure": "a guess, made by putting other elements into another crystal's structure, and relaxing or resizing it with learned potentials"}, "ground_state": {"method": "r²SCAN", "program": "dft", "energy_above_hull_meV_per_atom": 0, "magnetic_order": "none"}, "notes_on_the_results": {"notes": ["The plasma frequency is 2.08 eV along a, 0.99 along c and 0.67 along b, with a root mean square of 1.39. On their own k-mesh, these sums have 0.51 states per eV and atom at the Fermi level.", "The resistivity times λ is 22.8 × 10⁻¹⁶ Ω m² along a, 80.1 along c and 180 along b, with a harmonic mean of 48.4."]}, "run_times": {"this_property": ["r²SCAN single point with band energies, 5 runs (11 atoms, 216 k-points): from 16 s (bands at 76 k-points) to 36 s (bands at 485 k-points) on 16 vCPUs (AMD EPYC), summing to 2.4 min.", "BoltzTraP2, band interpolation and Boltzmann transport, 3 runs (11 atoms): from 3 s (8 bands, 76 irreducible k-points) to 6 s (9 bands, 485 irreducible k-points) on 4 vCPUs (AMD EPYC), summing to 12 s.", "Together these used 39 vCPU-minutes."]}}